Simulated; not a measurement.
{"formula": "FrRbSe2", "space_group": "P-62m", "property": "Bader charges", "method": {"name": "r²SCAN+rVV10, with Bader's analysis of the density", "program": "our DFT code", "known_error": "In our tests on over 100 crystals, our DFT code's and VASP's mean charges of an element differed by 0.01 e in the median, and by about 0.3 e at most, in perchlorates, where our DFT code's match a calculation with all the electrons."}, "notes": ["A Bader charge is not an oxidation state: in a salt it's usually smaller, and in an alloy it also counts how the atoms share the space.", "Our own script averages the atoms' charges, and gives any maximum of the density on a bond between two like atoms of a non-metal or metalloid to those atoms.", "The values leave out spin–orbit coupling.", "The remaining notes are on the crystal's structure and ground state.", "Nearly all the compounds of Fr from which the hull is built are copies of like elements' compounds, so a missing competing phase is likelier than usual.", "The gap in r²SCAN+rVV10 is typically 20 to 30% too narrow, by our tests.", "With spin–orbit coupling a gap in r²SCAN+rVV10 is usually too narrow, so it needn't be nearer the real one than the gap without."], "structure": {"cell": {"a": 9.464, "c": 6.585}, "sites": [["Fr", "3f", 0.3626, 0, 0], ["Rb", "3g", 0.6904, 0, 0.5], ["Se", "2e", 0, 0, 0.1834], ["Se", "4h", "1/3", "2/3", 0.318]], "relaxed_in": "r²SCAN+rVV10", "starting_structure": "a guess, made by putting other elements into another crystal's structure, with its cell estimated from like compounds, by learned potentials and a fit to DFT's volumes"}, "values": {"mean_charges_e": {"Fr": 0.77, "Rb": 0.8, "Se": -0.79}, "mean_basin_volumes_Å3": {"Fr": 45.7, "Rb": 31.0, "Se": 42.5}}, "ground_state": {"method": "r²SCAN+rVV10", "program": "our DFT code", "energy_above_hull_meV_per_atom": 26, "magnetic_order": "none"}, "notes_on_the_results": {"notes": ["The basins leave out 5% of the cell, where the density is under 0.001 electrons per bohr³."]}, "run_times": {"this_property": ["Our DFT code, r²SCAN+rVV10 single point with Bader charges (12 atoms, 96 k-points): 68 s on 4 vCPUs (Intel Xeon)."]}}